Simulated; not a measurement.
{"material": "C2/m TaSb₂(10-1) on Cmce Ba₅Sb₄(001)", "family": "metals on semiconductors and insulators", "design": {"substrate": "Ba5Sb4", "film": "TaSb2", "fit": 1}, "method": "One abrupt interface between two stoichiometric slabs in vacuum, at 0 K, with the film strained to the substrate. Indices are on the axes of each space group's standard setting. Each crystal was relaxed beforehand in r²SCAN+rVV10 in VASP. The learned potential PET-MAD ranked its faces and endings, and with D3 chose the arrangement, and but for magnetic metals and some other magnets set the film's thinning and inner displacements and each slab's far face, which DFT holds as they are. r²SCAN+rVV10 in our DFT code (PAW, 480 eV, dipole correction) relaxed up to 6 Å on each side of the interface, and the same atoms of each slab alone, for up to three pairs of endings. The values are those of the pair with the highest work of separation less the cost of its two cuts, which is the potential's less what the bare slabs gain in DFT. Band edges are those of the unstrained bulk crystals in HSE06, plus any spin–orbit shift from r²SCAN in VASP, lined up by the atoms' potentials in each slab's middle, and followed to the interface along any field there.", "check_against_measurements": {"summary": "The barriers were compared with published measurements on 249 pairs, whatever face was measured and with a pair's two barriers related by its measured gap, and were 0.45 eV off for electrons and 0.53 for holes (root mean square), with the largest misses on wide gaps. Their differences between two substrates under one metal beat predicting none, though for electrons only narrowly without the gaps of over 5 eV, but those between two metals on one substrate didn't: they were 0.44 eV off against 0.38, though 70% of those measured at 0.2 eV or more had the right sign. The works were compared with those of 62 pairs, mostly from liquid drops on ceramics or glass and then raised by 28% (the median by which the solid metals' calculated surface energies exceed their liquids' measured surface tensions), and were 0.76 J/m² too high on average, most of all on nitrides, SiC and diamond, and their differences were worse than predicting none (1.04 against 0.54 J/m²). The dipole is unchecked. Where two metals' barriers were calculated to differ by 0.65 eV or more, the measured difference was typically a third of that, so a ranking of metals is the calculation's, and may not hold in real contacts. The 25 electron barriers that were calculated at 0.6 eV or less, with 1.5 eV or more for holes, were 0.5 eV too low on average. About a fifth of the library was added after this comparison: most of its magnets, ordered alloys and semimetals, every crystal of over 24 atoms, and those with Pr, Nd or a noble gas. Eleven electron barriers with those metals, seven of them Cr's, were then 0.77 eV off, or 0.43 without Cr on BN, which was 2.2 eV too low. Three more were stopped unfinished.", "properties": {"electron barrier": {"bar": "missed, with an error in a change of substrate of 0.63 eV, against a bar of 0.40 and 1.31 for predicting no change", "least_change_taken_as_resolved": "0.65 eV"}, "hole barrier": {"bar": "missed, with an error in a change of substrate of 0.80 eV, against a bar of 0.40 and 1.71 for predicting no change", "least_change_taken_as_resolved": "0.8 eV"}}, "failed": {"a barrier's change between two metals on one substrate": "an error of 0.44 eV, against a bar of 0.40 and 0.38 for predicting no change", "work of separation": "an error in a change of 1.04 J/m², against a bar of 0.45 and 0.54 for predicting no change"}}, "known_limit": "Against measurements of liquid metals on crystals with a gap, this method's works of separation did worse than predicting no change. They are those of ideal, clean faces, and can be many times the measured ones, above all on diamond, SiC and nitrides. Our DFT code often warns that a k-mesh, which is shifted off Γ, lacks the crystal's symmetry. For 107 bulk crystals with that warning, the HSE06 gaps were within 0.1 eV of VASP's. Its effect on the slabs is untested.", "warnings": ["Nothing tests how far the two crystals would react in time, or whether this interface could be grown. Other faces, endings or oxygen contents can give very different values."], "caution": "Some of these results are doubtful; see the notes after them.", "substrate": {"formula": "Ba5Sb4", "space_group": "Cmce", "lattice_lengths_A": [17.812, 9.064, 9.107], "face": "(001)", "cells_in_the_ending": 1, "outer_planes_before_relaxing": "Ba₂, Sb at 0.5 Å, BaSb₂ at 1.5 Å, Sb at 2.5 Å", "on_the_relaxed_bare_face": "each element's outermost atom lies at a depth of 0.0 Å for Ba and 0.5 Å for Sb", "hse06_gap_eV": 0.71, "r2scan_rvv10_gap_without_spin_orbit_coupling_eV": 0.46, "spin_orbit_coupling_included": true, "bare_ionisation_energy_eV": 2.47, "bare_electron_affinity_eV": 1.76}, "film": {"formula": "TaSb2", "space_group": "C2/m", "lattice_lengths_A": [10.245, 3.672, 8.328], "face": "(10-1)", "cells_in_the_ending": 1, "outer_planes_before_relaxing": "Sb, Sb at 0.7 Å, Ta at 1.3 Å, Ta at 1.9 Å", "on_the_relaxed_bare_face": "each element's outermost atom lies at a depth of 0.0 Å for Sb and 1.4 Å for Ta", "note": "The lattice lengths are the unstrained crystal's, and the bare levels the strained film's.", "bare_work_function_eV": 4.88}, "fit": "5 cells of TaSb₂(10-1) on 2 of Ba₅Sb₄(001), with [101] along [010], in 161.5 Å² and 180 atoms; the film is strained by −3.0% and −3.3% in the plane and +2.2% along its normal", "values": {"electron_barrier_eV": 0.69, "hole_barrier_eV": 0.03, "work_of_separation_J_per_m2": 0.73, "shortest_distance_across_A": 3.16, "interface_dipole_eV": 2.44}, "standard_errors": {"electron_barrier_eV": 0.2, "hole_barrier_eV": 0.2, "interface_dipole_eV": 0.2}, "definitions": {"electron_barrier_eV": "The substrate's conduction edge less the Fermi level.", "hole_barrier_eV": "The Fermi level less the substrate's valence edge.", "work_of_separation_J_per_m2": "The energy to part the interface into two relaxed slabs, with the film still strained.", "shortest_distance_across_A": "The shortest distance between an atom of the substrate and one of the film.", "interface_dipole_eV": "How far joining raises the film's levels against the substrate's, from where a common vacuum level puts them.", "standard_errors": "Rough allowances for tied endings, a field in a slab, charge in r²SCAN's bands or a semimetal's gap on the k-mesh. They aren't statistical, and leave out the method's own error."}, "search": ["the learned potential PET-MAD, with D3's dispersion, relaxed 32 placings, and has a work of separation of 0.85 J/m² for this one", "Ba₅Sb₄ ends, before relaxing and in one cell of its face, in Ba₂, Sb at 0.5 Å, BaSb₂ at 1.5 Å, Sb at 2.5 Å", "TaSb₂ ends, before relaxing and in one cell of its face, in Sb, Sb at 0.7 Å, Ta at 1.3 Å, Ta at 1.9 Å"], "other_endings": [], "bonding": "shortest distance across 3.16 Å (Sb–Sb, the film's atom first); contacts within 1.17 times their covalent radii and 0.7 Å of both atoms' shortest: Sb–Sb 1.9 per nm² at 3.16–3.24 Å, Sb–Ba 10.5 per nm² at 3.40–4.06 Å, Ta–Ba 2.5 per nm² at 3.89–4.15 Å", "structure": {"cell_A": [[9.064, 0.0, 0.0], [0.0, 17.812, 0.0], [0.0, 0.0, 48.0]], "symbols": "Ba Ba Sb Ba Sb Sb Sb Ba Ba Ba Ba Sb Ba Sb Sb Sb Ba Ba Ba Ba Sb Ba Sb Sb Sb Ba Ba Ba Ba Sb Ba Sb Sb Sb Ba Ba Ba Ba Sb Ba Sb Sb Sb Ba Ba Ba Ba Sb Ba Sb Sb Sb Ba Ba Ba Ba Sb Ba Sb Sb Sb Ba Ba Ba Ba Sb Ba Sb Sb Sb Ba Ba Ba Ba Sb Ba Sb Sb Sb Ba Ba Ba Ba Sb Ba Sb Sb Sb Ba Ba Sb Sb Ta Ta Sb Sb Sb Sb Ta Ta Sb Sb Sb Sb Ta Ta Sb Sb Sb Sb Ta Ta Sb Sb Sb Sb Ta Ta Sb Sb Sb Sb Ta Ta Sb Sb Sb Sb Ta Ta Sb Sb Sb Sb Ta Ta Sb Sb Sb Sb Ta Ta Sb Sb Sb Sb Ta Ta Sb Sb Sb Sb Ta Ta Sb Sb Sb Sb Ta Ta Sb Sb Sb Sb Ta Ta Sb Sb Sb Sb Ta Ta Sb Sb Sb Sb Ta Ta Sb Sb", "substrate_atoms": 90, "positions_from_the_learned_potential_A": [[1.31, 6.17, 6.82], [5.84, 2.75, 6.83], [3.6, 0.01, 7.21], [0.12, 0.01, 8.06], [8.87, 3.47, 8.08], [4.34, 5.45, 8.08], [5.65, 0.0, 9.23], [2.87, 2.6, 9.66], [7.41, 6.31, 9.66], [7.5, 2.56, 11.18], [2.97, 6.34, 11.18], [1.02, 0.0, 11.62], [4.53, 0.0, 12.65], [9.06, 5.37, 12.65], [4.53, 3.54, 12.65], [8.04, 0.0, 13.68], [6.07, 6.3, 14.16], [1.54, 2.6, 14.16], [1.54, 6.3, 15.69], [6.07, 2.6, 15.69], [3.51, 0.0, 16.18], [0.0, 0.0, 17.21], [0.0, 3.54, 17.21], [4.53, 5.37, 17.21], [5.56, 0.0, 18.24], [2.99, 2.6, 18.72], [7.52, 6.3, 18.72], [7.52, 2.6, 20.25], [2.99, 6.3, 20.25], [1.02, 0.0, 20.73], [4.53, 0.0, 21.76], [9.06, 5.37, 21.76], [4.53, 3.54, 21.76], [8.04, 0.0, 22.79], [6.1, 6.34, 23.23], [1.55, 2.49, 23.29], [1.66, 6.24, 24.72], [6.15, 2.58, 24.83], [3.39, 17.8, 25.23], [9.05, 0.01, 27.09], [0.16, 3.41, 26.22], [4.67, 5.44, 26.18], [5.23, 0.04, 27.33], [2.98, 3.27, 28.18], [7.79, 6.18, 27.5], [5.84, 15.08, 6.82], [1.31, 11.66, 6.83], [8.13, 8.92, 7.21], [4.65, 8.91, 8.06], [4.34, 12.37, 8.08], [8.87, 14.36, 8.08], [1.11, 8.91, 9.23], [7.41, 11.51, 9.66], [2.88, 15.21, 9.66], [2.97, 11.47, 11.18], [7.5, 15.25, 11.18], [5.56, 8.91, 11.62], [0.0, 8.91, 12.65], [4.53, 14.27, 12.65], [0.0, 12.44, 12.65], [3.51, 8.91, 13.68], [1.54, 15.21, 14.16], [6.07, 11.51, 14.16], [6.07, 15.21, 15.69], [1.54, 11.51, 15.69], [8.04, 8.91, 16.18], [4.53, 8.91, 17.21], [4.53, 12.44, 17.21], [9.06, 14.27, 17.21], [1.02, 8.91, 18.24], [7.52, 11.51, 18.72], [2.99, 15.21, 18.72], [2.99, 11.51, 20.25], [7.52, 15.21, 20.25], [5.56, 8.91, 20.73], [0.0, 8.91, 21.76], [4.53, 14.27, 21.76], [0.0, 12.44, 21.76], [3.51, 8.91, 22.79], [1.56, 15.32, 23.3], [6.1, 11.47, 23.23], [6.14, 15.25, 24.83], [1.66, 11.58, 24.71], [8.01, 8.91, 25.17], [4.5, 8.91, 26.59], [4.67, 12.39, 26.18], [0.14, 14.41, 26.21], [1.0, 8.92, 27.14], [7.77, 11.64, 27.52], [2.95, 14.55, 28.17], [3.79, 8.99, 41.18], [0.04, 8.99, 40.72], [1.97, 7.21, 39.66], [4.82, 10.77, 39.11], [7.04, 8.98, 38.78], [3.12, 8.99, 37.73], [0.55, 10.77, 37.18], [5.84, 10.76, 36.46], [7.87, 8.98, 35.81], [1.73, 8.99, 35.15], [3.8, 10.75, 34.56], [9.06, 7.2, 33.8], [6.54, 8.98, 33.27], [2.57, 8.98, 32.16], [4.81, 7.25, 31.91], [7.6, 10.82, 31.32], [0.4, 8.97, 30.15], [5.89, 8.98, 29.81], [3.79, 12.55, 41.18], [0.04, 12.55, 40.72], [1.97, 10.77, 39.66], [4.82, 14.33, 39.11], [7.04, 12.55, 38.78], [3.12, 12.55, 37.73], [0.55, 14.33, 37.18], [5.84, 14.32, 36.46], [7.87, 12.54, 35.81], [1.74, 12.54, 35.16], [3.8, 14.33, 34.58], [9.06, 10.76, 33.8], [6.48, 12.55, 33.29], [2.62, 12.53, 32.29], [4.81, 10.72, 31.91], [7.61, 14.29, 31.35], [0.56, 12.58, 30.32], [5.65, 12.58, 29.94], [3.79, 16.11, 41.18], [0.04, 16.12, 40.72], [1.97, 14.33, 39.66], [4.82, 0.08, 39.11], [7.04, 16.11, 38.78], [3.12, 16.12, 37.73], [0.55, 0.08, 37.18], [5.84, 0.07, 36.46], [7.87, 16.1, 35.81], [1.73, 16.11, 35.16], [3.8, 0.08, 34.58], [9.05, 14.32, 33.82], [6.51, 16.12, 33.28], [2.58, 16.13, 32.24], [4.79, 14.36, 31.93], [7.64, 0.07, 31.3], [0.5, 16.08, 30.29], [5.86, 16.13, 29.89], [3.79, 1.86, 41.18], [0.04, 1.87, 40.72], [1.97, 0.08, 39.66], [4.82, 3.64, 39.11], [7.04, 1.86, 38.78], [3.12, 1.87, 37.73], [0.55, 3.64, 37.18], [5.84, 3.64, 36.46], [7.87, 1.85, 35.81], [1.73, 1.86, 35.16], [3.8, 3.64, 34.58], [9.06, 0.07, 33.81], [6.52, 1.85, 33.28], [2.57, 1.84, 32.23], [4.8, 0.09, 31.92], [7.61, 3.68, 31.35], [0.49, 1.88, 30.29], [5.88, 1.84, 29.87], [3.79, 5.42, 41.18], [0.04, 5.43, 40.72], [1.97, 3.65, 39.66], [4.82, 7.2, 39.11], [7.04, 5.42, 38.78], [3.12, 5.43, 37.73], [0.55, 7.21, 37.18], [5.84, 7.2, 36.46], [7.87, 5.42, 35.81], [1.74, 5.43, 35.17], [3.8, 7.22, 34.56], [9.05, 3.64, 33.82], [6.48, 5.42, 33.3], [2.62, 5.43, 32.3], [4.79, 3.6, 31.93], [7.6, 7.13, 31.32], [0.57, 5.37, 30.32], [5.63, 5.39, 29.94]], "relaxed_positions_A": [[1.31, 6.17, 6.82], [5.84, 2.75, 6.83], [3.6, 0.01, 7.21], [0.12, 0.01, 8.06], [8.87, 3.47, 8.08], [4.34, 5.45, 8.08], [5.65, 0.0, 9.23], [2.87, 2.6, 9.66], [7.41, 6.31, 9.66], [7.5, 2.56, 11.18], [2.97, 6.34, 11.18], [1.02, 0.0, 11.62], [4.53, 0.0, 12.65], [9.06, 5.37, 12.65], [4.53, 3.54, 12.65], [8.04, 0.0, 13.68], [6.07, 6.3, 14.16], [1.54, 2.6, 14.16], [1.54, 6.3, 15.69], [6.07, 2.6, 15.69], [3.51, 0.0, 16.18], [0.0, 0.0, 17.21], [0.0, 3.54, 17.21], [4.53, 5.37, 17.21], [5.56, 0.0, 18.24], [2.99, 2.6, 18.72], [7.52, 6.3, 18.72], [7.52, 2.6, 20.25], [2.99, 6.3, 20.25], [1.02, 0.0, 20.73], [4.53, 0.0, 21.76], [9.06, 5.37, 21.76], [4.53, 3.54, 21.76], [8.04, 0.0, 22.79], [6.11, 6.33, 23.23], [1.52, 2.49, 23.27], [1.7, 6.23, 24.72], [6.15, 2.55, 24.81], [3.33, 17.8, 25.25], [9.1, 0.02, 27.03], [0.13, 3.43, 26.21], [4.74, 5.42, 26.3], [5.21, 0.03, 27.3], [2.93, 3.28, 28.19], [7.86, 6.25, 27.5], [5.84, 15.08, 6.82], [1.31, 11.66, 6.83], [8.13, 8.92, 7.21], [4.65, 8.91, 8.06], [4.34, 12.37, 8.08], [8.87, 14.36, 8.08], [1.11, 8.91, 9.23], [7.41, 11.51, 9.66], [2.88, 15.21, 9.66], [2.97, 11.47, 11.18], [7.5, 15.25, 11.18], [5.56, 8.91, 11.62], [0.0, 8.91, 12.65], [4.53, 14.27, 12.65], [0.0, 12.44, 12.65], [3.51, 8.91, 13.68], [1.54, 15.21, 14.16], [6.07, 11.51, 14.16], [6.07, 15.21, 15.69], [1.54, 11.51, 15.69], [8.04, 8.91, 16.18], [4.53, 8.91, 17.21], [4.53, 12.44, 17.21], [9.06, 14.27, 17.21], [1.02, 8.91, 18.24], [7.52, 11.51, 18.72], [2.99, 15.21, 18.72], [2.99, 11.51, 20.25], [7.52, 15.21, 20.25], [5.56, 8.91, 20.73], [0.0, 8.91, 21.76], [4.53, 14.27, 21.76], [0.0, 12.44, 21.76], [3.51, 8.91, 22.79], [1.52, 15.32, 23.26], [6.11, 11.49, 23.24], [6.15, 15.29, 24.82], [1.7, 11.6, 24.72], [8.06, 8.92, 25.14], [4.55, 8.92, 26.58], [4.74, 12.42, 26.31], [0.12, 14.4, 26.21], [1.09, 8.92, 27.1], [7.85, 11.59, 27.5], [2.92, 14.59, 28.18], [3.79, 8.98, 41.17], [0.04, 8.98, 40.71], [1.98, 7.2, 39.65], [4.82, 10.76, 39.1], [7.04, 8.97, 38.77], [3.13, 8.98, 37.73], [0.55, 10.76, 37.17], [5.84, 10.75, 36.45], [7.87, 8.97, 35.8], [1.74, 8.98, 35.13], [3.8, 10.74, 34.54], [9.04, 7.19, 33.82], [6.51, 8.97, 33.24], [2.54, 8.98, 32.17], [4.79, 7.24, 31.87], [7.58, 10.83, 31.31], [0.33, 8.96, 30.16], [5.91, 8.97, 29.8], [3.79, 12.54, 41.17], [0.04, 12.54, 40.71], [1.98, 10.76, 39.65], [4.82, 14.32, 39.1], [7.04, 12.54, 38.77], [3.13, 12.54, 37.73], [0.55, 14.32, 37.17], [5.84, 14.31, 36.45], [7.87, 12.53, 35.8], [1.75, 12.53, 35.16], [3.8, 14.32, 34.57], [9.04, 10.76, 33.82], [6.44, 12.54, 33.26], [2.57, 12.51, 32.28], [4.79, 10.7, 31.87], [7.58, 14.29, 31.32], [0.55, 12.6, 30.28], [5.64, 12.56, 29.92], [3.79, 16.1, 41.17], [0.04, 16.11, 40.71], [1.98, 14.33, 39.65], [4.82, 0.07, 39.1], [7.04, 16.1, 38.77], [3.13, 16.11, 37.73], [0.55, 0.07, 37.17], [5.84, 0.06, 36.45], [7.87, 16.09, 35.8], [1.74, 16.1, 35.15], [3.8, 0.07, 34.56], [9.05, 14.31, 33.83], [6.47, 16.1, 33.25], [2.53, 16.12, 32.24], [4.73, 14.34, 31.9], [7.6, 0.06, 31.3], [0.46, 16.09, 30.23], [5.82, 16.1, 29.92], [3.79, 1.85, 41.17], [0.04, 1.86, 40.71], [1.98, 0.08, 39.65], [4.82, 3.63, 39.1], [7.04, 1.85, 38.77], [3.13, 1.86, 37.73], [0.55, 3.64, 37.17], [5.84, 3.63, 36.45], [7.87, 1.84, 35.8], [1.74, 1.85, 35.15], [3.8, 3.63, 34.57], [9.04, 0.07, 33.83], [6.48, 1.84, 33.25], [2.52, 1.83, 32.24], [4.77, 0.07, 31.89], [7.58, 3.66, 31.32], [0.45, 1.85, 30.22], [5.84, 1.85, 29.91], [3.79, 5.41, 41.17], [0.04, 5.42, 40.71], [1.98, 3.64, 39.65], [4.82, 7.2, 39.1], [7.04, 5.41, 38.77], [3.13, 5.42, 37.73], [0.55, 7.2, 37.17], [5.84, 7.19, 36.45], [7.87, 5.41, 35.8], [1.75, 5.42, 35.16], [3.8, 7.22, 34.54], [9.05, 3.64, 33.83], [6.44, 5.4, 33.27], [2.57, 5.43, 32.28], [4.73, 3.59, 31.91], [7.58, 7.11, 31.31], [0.56, 5.34, 30.29], [5.63, 5.38, 29.92]], "largest_force_eV_per_A": 0.037}, "notes_on_the_results": {"warnings": ["The Fermi level has reached r²SCAN's own valence band, whose carriers hold it back, so the barriers are less sure. The edges are read just behind the relaxed atoms.", "TaSb₂ has few states at its Fermi level, which its faces, strain or doping can therefore move, and it's calculated without spin–orbit coupling."]}, "run_times": ["structure search with the learned potential PET-MAD and D3 (180 atoms): 176 s on 16 vCPUs (AMD EPYC).", "r²SCAN+rVV10 potentials and edges of a bulk crystal in our DFT code (18 atoms): 13 s on 16 vCPUs (AMD EPYC).", "HSE06 band edges of a bulk crystal in our DFT code (18 atoms): 25 s on 16 vCPUs (AMD EPYC).", "r²SCAN+rVV10 relaxation of a slab in our DFT code, 3 runs (90 to 180 atoms): 118 to 781 s each on 16 vCPUs (AMD EPYC, Intel Xeon).", "r²SCAN+rVV10 single point of a slab in our DFT code (180 atoms): 649 s on 60 vCPUs (Intel Xeon).", "r²SCAN+rVV10 single point of a slab in our DFT code, 2 runs (90 atoms): 85 to 230 s each on 16 vCPUs (AMD EPYC, Intel Xeon)."]}